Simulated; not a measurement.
{"formula": "FrAcF4", "space_group": "P4/mmm", "property": "elastic stiffness", "method": {"name": "r²SCAN, from the stresses under strains of about 1% with the atoms relaxed, at 0 K", "program": "dft", "known_error": "In our tests of r²SCAN on semiconductors and insulators without moments, the bulk modulus was typically 6% from the measured one (167 crystals), and the shear modulus 4%, mostly too high (57)."}, "notes": ["The constants are the independent ones, in Voigt's notation, with x along a and y in the plane of a and b.", "The first three moduli are a polycrystal's, as Hill's means of Reuss's and Voigt's bounds, and they give the sound speeds and the Debye temperature. The hydrostatic bulk modulus is a single crystal's, in the limit of zero pressure. The minimum conductivity is Cahill's estimate of what vibrations alone would carry in the same solid fully disordered, at high temperature, and isn't the crystal's.", "An elastically stable crystal can still have unstable vibrations.", "The values leave out spin–orbit coupling.", "The remaining notes are on the crystal's structure and ground state.", "Nearly all the compounds of Fr from which the hull is built are copies of like elements' compounds, so a missing competing phase is likelier than usual.", "The gap of a halide in r²SCAN is typically 25 to 35% too narrow, by our tests.", "With spin–orbit coupling a gap in r²SCAN is usually too narrow, so it needn't be nearer the real one than the gap without."], "values": {"bulk_modulus_GPa": 50.3, "shear_modulus_GPa": 22.9, "young_modulus_GPa": 59.6, "poisson_ratio": 0.3, "elastically_stable": true, "elastic_constants_GPa": {"C11": 99.7, "C12": 29.4, "C13": 28.6, "C33": 82.1, "C44": 17.7, "C66": 18.9}, "density_g_per_cm3": 6.7, "hydrostatic_bulk_modulus_GPa": 50.1, "bulk_modulus_bounds_GPa": [50.1, 50.5], "shear_modulus_bounds_GPa": [21.9, 23.9], "universal_anisotropy_index": 0.45, "bulk_over_shear_modulus": 2.2, "young_moduli_along_x_y_z_GPa": [85.5, 85.5, 69.4], "linear_compressibilities_along_x_y_z_per_TPa": [5.97, 5.97, 8.02], "longitudinal_sound_speed_km_per_s": 3.47, "transverse_sound_speed_km_per_s": 1.85, "mean_sound_speed_km_per_s": 2.07, "debye_temperature_K": 220, "minimum_lattice_thermal_conductivity_W_per_m_K": 0.51}, "structure": {"cell": {"a": 4.261, "c": 7.183}, "sites": [["Fr", "1a", 0, 0, 0], ["Ac", "1d", 0.5, 0.5, 0.5], ["F", "4i", 0, 0.5, 0.3095]], "relaxed_in": "r²SCAN", "starting_structure": "a guess, made by putting other elements into another crystal's structure, with its cell estimated from like compounds, by learned potentials and a fit to DFT's volumes"}, "ground_state": {"method": "r²SCAN", "program": "dft", "energy_above_hull_meV_per_atom": 10, "magnetic_order": "none"}, "run_times": {"this_property": ["r²SCAN relaxation in a fixed cell for the elastic constants, 4 runs (6 atoms, 128 k-points): from 47 s (3 steps) to 71 s (4 steps) on 4 vCPUs (Intel Xeon), summing to 3.9 min."]}}